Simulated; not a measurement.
{"material": "P4/mmm TiAl(110) on P-4m2 HgCdTe₂(001) [zincblende (100)]", "family": "metals on semiconductors and insulators", "design": {"substrate": "HgCdTe2", "film": "TiAl", "fit": 1}, "method": "One abrupt interface between two stoichiometric slabs in vacuum, at 0 K, with the film strained to the substrate. Indices are on the axes of each space group's standard setting. Each crystal was relaxed beforehand in r²SCAN+rVV10 in VASP. The learned potential PET-MAD ranked its faces and endings, and with D3 chose the arrangement, and but for magnetic metals and some other magnets set the film's thinning and inner displacements and each slab's far face, which DFT holds as they are. r²SCAN+rVV10 in our DFT code (PAW, 480 eV, dipole correction) relaxed up to 6 Å on each side of the interface, and the same atoms of each slab alone, for up to three pairs of endings. The values are those of the pair with the highest work of separation less the cost of its two cuts, which is the potential's less what the bare slabs gain in DFT. Band edges are those of the unstrained bulk crystals in HSE06, plus any spin–orbit shift from r²SCAN in VASP, lined up by the atoms' potentials in each slab's middle, and followed to the interface along any field there.", "check_against_measurements": {"summary": "The barriers were compared with published measurements on 249 pairs, whatever face was measured and with a pair's two barriers related by its measured gap, and were 0.45 eV off for electrons and 0.53 for holes (root mean square), with the largest misses on wide gaps. Their differences between two substrates under one metal beat predicting none, though for electrons only narrowly without the gaps of over 5 eV, but those between two metals on one substrate didn't: they were 0.44 eV off against 0.38, though 70% of those measured at 0.2 eV or more had the right sign. The works were compared with those of 62 pairs, mostly from liquid drops on ceramics or glass and then raised by 28% (the median by which the solid metals' calculated surface energies exceed their liquids' measured surface tensions), and were 0.76 J/m² too high on average, most of all on nitrides, SiC and diamond, and their differences were worse than predicting none (1.04 against 0.54 J/m²). The dipole is unchecked. Where two metals' barriers were calculated to differ by 0.65 eV or more, the measured difference was typically a third of that, so a ranking of metals is the calculation's, and may not hold in real contacts. The 25 electron barriers that were calculated at 0.6 eV or less, with 1.5 eV or more for holes, were 0.5 eV too low on average. About a fifth of the library was added after this comparison: most of its magnets, ordered alloys and semimetals, every crystal of over 24 atoms, and those with Pr, Nd or a noble gas. Eleven electron barriers with those metals, seven of them Cr's, were then 0.77 eV off, or 0.43 without Cr on BN, which was 2.2 eV too low. Three more were stopped unfinished.", "properties": {"electron barrier": {"bar": "missed, with an error in a change of substrate of 0.63 eV, against a bar of 0.40 and 1.31 for predicting no change", "least_change_taken_as_resolved": "0.65 eV"}, "hole barrier": {"bar": "missed, with an error in a change of substrate of 0.80 eV, against a bar of 0.40 and 1.71 for predicting no change", "least_change_taken_as_resolved": "0.8 eV"}}, "failed": {"a barrier's change between two metals on one substrate": "an error of 0.44 eV, against a bar of 0.40 and 0.38 for predicting no change", "work of separation": "an error in a change of 1.04 J/m², against a bar of 0.45 and 0.54 for predicting no change"}}, "warnings": ["Spin–orbit coupling may close or invert HgCdTe₂'s gap, which these edges don't allow for, so they may be out by a few tenths of an eV.", "Under this face, HgCdTe₂'s ordered cell has planes with unlike shares of Hg and Cd, where a random alloy's are alike. So its bare levels and the values belong to this ordering and ending, and needn't be the alloy's.", "HgCdTe₂ is a small ordered cell, which stands for a crystal whose mixed atoms are usually disordered. Its gap and band edges may differ from a random one's by a few tenths of an eV.", "Nothing tests how far the two crystals would react in time, or whether this interface could be grown. Other faces, endings or oxygen contents can give very different values."], "caution": "Some of these results are doubtful; see the notes after them.", "substrate": {"formula": "HgCdTe2", "space_group": "P-4m2", "lattice_lengths_A": [4.609, 4.609, 6.555], "face": "(001)", "cells_in_the_ending": 2, "outer_planes_before_relaxing": "Hg, Te₂ at 1.6 Å", "on_the_relaxed_bare_face": "each element's outermost atom lies at a depth of 0.0 Å for Hg, 0.1 Å for Te and 1.8 Å for Cd", "hse06_gap_eV": 0.43, "r2scan_rvv10_gap_without_spin_orbit_coupling_eV": 0.29, "spin_orbit_coupling_included": true, "bare_ionisation_energy_eV": 5.04, "bare_electron_affinity_eV": 4.6}, "film": {"formula": "TiAl", "space_group": "P4/mmm", "lattice_lengths_A": [2.806, 2.806, 4.061], "face": "(110)", "cells_in_the_ending": 1, "outer_planes_before_relaxing": "TiAl, TiAl at 2.0 Å", "on_the_relaxed_bare_face": "each element's outermost atom lies at a depth of 0.0 Å for Al and 0.0 Å for Ti", "note": "The lattice lengths are the unstrained crystal's, and the bare levels the strained film's.", "bare_work_function_eV": 4.06}, "fit": "5 cells of TiAl(110) on 4 of HgCdTe₂(001), with [2-21] along [010], in 85.0 Å² and 124 atoms; the film is strained by +3.9% and +1.5% in the plane and −2.5% along its normal", "values": {"electron_barrier_eV": -0.27, "hole_barrier_eV": 0.7, "work_of_separation_J_per_m2": 1.4, "shortest_distance_across_A": 2.72, "interface_dipole_eV": -0.28}, "standard_errors": {"electron_barrier_eV": 0.27, "hole_barrier_eV": 0.27, "interface_dipole_eV": 0.27}, "definitions": {"electron_barrier_eV": "The substrate's conduction edge less the Fermi level.", "hole_barrier_eV": "The Fermi level less the substrate's valence edge.", "work_of_separation_J_per_m2": "The energy to part the interface into two relaxed slabs, with the film still strained.", "shortest_distance_across_A": "The shortest distance between an atom of the substrate and one of the film.", "interface_dipole_eV": "How far joining raises the film's levels against the substrate's, from where a common vacuum level puts them.", "standard_errors": "Rough allowances for tied endings, a field in a slab, charge in r²SCAN's bands or a semimetal's gap on the k-mesh. They aren't statistical, and leave out the method's own error."}, "search": ["the learned potential PET-MAD, with D3's dispersion, relaxed 32 placings, and has a work of separation of 1.56 J/m² for this one", "HgCdTe₂(001) is made neutral by a partly filled outer plane, and ends, before relaxing and in 2 cells of its face, in Hg, Te₂ at 1.6 Å", "TiAl ends, before relaxing and in one cell of its face, in TiAl, TiAl at 2.0 Å", "HgCdTe₂'s indices are on its ordered cell's axes, and its (001) is the (100) face of its parent zincblende", "TiAl's (110) is (100) on the fcc-like axes that are often used for it"], "other_endings": [], "bonding": "shortest distance across 2.72 Å (Ti–Hg, the film's atom first); contacts within 1.17 times their covalent radii and 0.7 Å of both atoms' shortest: Ti–Hg 3.5 per nm² at 2.72–3.19 Å, Al–Te 4.7 per nm² at 2.78–2.90 Å, Ti–Te 8.2 per nm² at 2.79–3.01 Å, Al–Hg 2.4 per nm² at 2.79–2.80 Å", "structure": {"cell_A": [[0.0, 9.218, 0.0], [-9.218, 0.0, 0.0], [0.0, 0.0, 50.4]], "symbols": "Hg Te Te Cd Cd Te Te Hg Hg Te Te Cd Cd Te Te Hg Hg Te Te Cd Cd Te Te Hg Hg Te Te Cd Cd Te Te Hg Hg Te Te Cd Cd Te Te Hg Hg Te Te Cd Cd Te Te Hg Hg Te Te Cd Cd Te Te Hg Hg Te Te Cd Cd Te Te Hg Ti Al Ti Al Ti Al Ti Al Ti Al Ti Al Ti Al Ti Al Ti Al Ti Al Ti Al Ti Al Ti Al Ti Al Ti Al Ti Al Ti Al Ti Al Ti Al Ti Al Ti Al Ti Al Ti Al Ti Al Ti Al Ti Al Ti Al Ti Al Ti Al Ti Al", "substrate_atoms": 64, "positions_from_the_learned_potential_A": [[-9.22, 0.0, 7.59], [-9.22, 6.58, 7.7], [-0.0, 2.63, 7.71], [-6.91, 2.3, 9.4], [-6.92, 6.9, 9.4], [-6.9, 4.6, 11.03], [-2.32, 4.6, 11.03], [0.0, 0.0, 12.68], [0.0, 4.61, 12.68], [-0.0, 6.91, 14.32], [0.0, 2.3, 14.32], [-6.91, 2.3, 15.96], [-6.91, 6.91, 15.96], [-6.91, 4.61, 17.59], [-2.3, 4.61, 17.59], [0.0, 0.0, 19.23], [0.0, 4.61, 19.23], [-0.0, 6.91, 20.88], [0.0, 2.3, 20.88], [-6.91, 2.3, 22.51], [-6.91, 6.91, 22.51], [-6.91, 4.61, 24.14], [-2.3, 4.61, 24.14], [0.0, 0.0, 25.79], [0.0, 4.61, 25.79], [-9.08, 6.94, 27.48], [-0.06, 2.26, 27.52], [-7.12, 1.38, 29.04], [-6.7, 6.24, 29.02], [-5.96, 2.46, 31.4], [-2.15, 4.73, 30.44], [-8.25, 4.87, 30.84], [-4.61, 4.61, 7.59], [-4.61, 1.98, 7.7], [-4.61, 7.24, 7.71], [-2.3, 6.91, 9.4], [-2.31, 2.3, 9.4], [-2.29, 9.21, 11.03], [-6.93, 9.21, 11.03], [-4.61, 4.61, 12.68], [-4.61, 0.0, 12.68], [-4.61, 2.3, 14.32], [-4.61, 6.91, 14.32], [-2.3, 6.91, 15.96], [-2.3, 2.3, 15.96], [-2.3, 0.0, 17.59], [-6.91, 0.0, 17.59], [-4.61, 4.61, 19.23], [-4.61, 0.0, 19.23], [-4.61, 2.3, 20.88], [-4.61, 6.91, 20.88], [-2.3, 6.91, 22.51], [-2.3, 2.3, 22.51], [-2.3, 0.0, 24.14], [-6.91, 0.0, 24.14], [-4.61, 4.61, 25.79], [-4.61, 0.0, 25.79], [-4.81, 2.25, 27.49], [-4.49, 6.95, 27.46], [-2.17, 7.27, 29.1], [-2.46, 2.3, 28.98], [-2.39, 0.29, 31.08], [-7.82, 8.31, 31.13], [-4.67, 5.95, 31.13], [-5.13, 8.83, 42.79], [-2.36, 0.54, 42.81], [-6.05, 6.98, 40.87], [-3.28, 7.91, 40.92], [-5.12, 8.83, 38.97], [-4.2, 6.06, 38.97], [-6.05, 6.99, 37.07], [-3.28, 7.91, 37.05], [-5.13, 8.83, 35.12], [-4.21, 6.07, 35.16], [-6.11, 7.02, 33.17], [-3.35, 7.82, 33.26], [-1.44, 6.99, 42.79], [-7.89, 7.91, 42.81], [-2.36, 5.14, 40.87], [-8.81, 6.06, 40.92], [-1.44, 6.99, 38.97], [-0.52, 4.22, 38.97], [-2.36, 5.14, 37.07], [-8.82, 6.08, 37.05], [-1.46, 6.99, 35.12], [-0.52, 4.23, 35.16], [-2.36, 5.1, 33.18], [-8.84, 6.03, 33.34], [-6.97, 5.15, 42.79], [-4.2, 6.07, 42.81], [-7.89, 3.3, 40.87], [-5.13, 4.22, 40.92], [-6.97, 5.14, 38.97], [-6.05, 2.38, 38.97], [-7.89, 3.3, 37.08], [-5.12, 4.22, 37.06], [-6.97, 5.15, 35.17], [-6.03, 2.39, 35.17], [-7.91, 3.34, 33.26], [-5.12, 4.26, 33.38], [-3.28, 3.3, 42.79], [-0.52, 4.22, 42.81], [-4.2, 1.45, 40.87], [-1.44, 2.38, 40.92], [-3.28, 3.3, 38.97], [-2.36, 0.53, 38.97], [-4.19, 1.45, 37.07], [-1.44, 2.37, 37.05], [-3.28, 3.29, 35.15], [-2.35, 0.52, 35.12], [-4.14, 1.42, 33.19], [-1.4, 2.4, 33.31], [-8.81, 1.46, 42.79], [-6.05, 2.38, 42.81], [-0.52, 8.83, 40.87], [-6.97, 0.53, 40.92], [-8.81, 1.46, 38.97], [-7.89, 7.91, 38.97], [-0.52, 8.83, 37.06], [-6.97, 0.54, 37.05], [-8.79, 1.45, 35.14], [-7.91, 7.91, 35.13], [-0.51, 8.84, 33.12], [-6.94, 0.58, 33.3]], "relaxed_positions_A": [[-9.22, 0.0, 7.59], [-9.22, 6.58, 7.7], [-0.0, 2.63, 7.71], [-6.91, 2.3, 9.4], [-6.92, 6.9, 9.4], [-6.9, 4.6, 11.03], [-2.32, 4.6, 11.03], [0.0, 0.0, 12.68], [0.0, 4.61, 12.68], [0.0, 6.91, 14.32], [0.0, 2.3, 14.32], [-6.91, 2.3, 15.96], [-6.91, 6.91, 15.96], [-6.91, 4.61, 17.59], [-2.3, 4.61, 17.59], [0.0, 0.0, 19.23], [0.0, 4.61, 19.23], [0.0, 6.91, 20.88], [0.0, 2.3, 20.88], [-6.91, 2.3, 22.51], [-6.91, 6.91, 22.51], [-6.91, 4.61, 24.14], [-2.3, 4.61, 24.14], [0.0, 0.0, 25.79], [0.0, 4.61, 25.79], [-9.06, 6.94, 27.45], [-0.02, 2.26, 27.51], [-7.12, 1.17, 29.07], [-6.71, 6.06, 29.11], [-5.95, 2.47, 31.38], [-2.2, 4.7, 30.38], [-8.41, 4.77, 30.87], [-4.61, 4.61, 7.59], [-4.61, 1.98, 7.7], [-4.61, 7.24, 7.71], [-2.3, 6.91, 9.4], [-2.31, 2.3, 9.4], [-2.29, 9.21, 11.03], [-6.93, 9.21, 11.03], [-4.61, 4.61, 12.68], [-4.61, 0.0, 12.68], [-4.61, 2.3, 14.32], [-4.61, 6.91, 14.32], [-2.3, 6.91, 15.96], [-2.3, 2.3, 15.96], [-2.3, 0.0, 17.59], [-6.91, 0.0, 17.59], [-4.61, 4.61, 19.23], [-4.61, 0.0, 19.23], [-4.61, 2.3, 20.88], [-4.61, 6.91, 20.88], [-2.3, 6.91, 22.51], [-2.3, 2.3, 22.51], [-2.3, 0.0, 24.14], [-6.91, 0.0, 24.14], [-4.61, 4.61, 25.79], [-4.61, 0.0, 25.79], [-4.85, 2.25, 27.46], [-4.58, 6.95, 27.42], [-2.21, 7.2, 29.0], [-2.47, 2.26, 28.92], [-2.41, 0.21, 31.0], [-7.81, 8.25, 31.15], [-4.67, 5.91, 31.17], [-5.11, 8.84, 42.79], [-2.35, 0.55, 42.82], [-6.04, 6.99, 40.88], [-3.27, 7.92, 40.93], [-5.11, 8.84, 38.97], [-4.19, 6.07, 38.98], [-6.04, 7.01, 37.08], [-3.27, 7.92, 37.04], [-5.12, 8.86, 35.12], [-4.19, 6.08, 35.14], [-6.08, 7.04, 33.2], [-3.31, 7.84, 33.25], [-1.43, 7.0, 42.79], [-7.88, 7.92, 42.82], [-2.35, 5.15, 40.88], [-8.8, 6.07, 40.93], [-1.43, 7.0, 38.97], [-0.5, 4.23, 38.98], [-2.34, 5.15, 37.08], [-8.81, 6.09, 37.06], [-1.43, 7.0, 35.12], [-0.51, 4.23, 35.15], [-2.32, 5.09, 33.17], [-8.81, 6.06, 33.31], [-6.96, 5.16, 42.79], [-4.19, 6.08, 42.82], [-7.88, 3.31, 40.88], [-5.11, 4.23, 40.93], [-6.96, 5.15, 38.97], [-6.03, 2.39, 38.98], [-7.89, 3.31, 37.09], [-5.11, 4.23, 37.05], [-6.96, 5.16, 35.19], [-6.02, 2.39, 35.15], [-7.9, 3.36, 33.27], [-5.12, 4.24, 33.38], [-3.27, 3.31, 42.79], [-0.5, 4.23, 42.82], [-4.19, 1.46, 40.88], [-1.43, 2.39, 40.93], [-3.27, 3.31, 38.97], [-2.35, 0.54, 38.98], [-4.17, 1.46, 37.08], [-1.42, 2.38, 37.05], [-3.26, 3.3, 35.15], [-2.33, 0.53, 35.11], [-4.11, 1.42, 33.17], [-1.37, 2.42, 33.3], [-8.8, 1.47, 42.79], [-6.04, 2.39, 42.82], [-0.5, 8.84, 40.88], [-6.96, 0.54, 40.93], [-8.8, 1.47, 38.97], [-7.88, 7.92, 38.98], [-0.51, 8.84, 37.07], [-6.95, 0.55, 37.05], [-8.78, 1.45, 35.15], [-7.9, 7.92, 35.12], [-0.51, 8.86, 33.12], [-6.94, 0.59, 33.28]], "largest_force_eV_per_A": 0.032}, "notes_on_the_results": {"known_limit": "Against measurements of liquid metals on crystals with a gap, this method's works of separation did worse than predicting no change. They are those of ideal, clean faces, and can be many times the measured ones, above all on diamond, SiC and nitrides. ", "warnings": ["HgCdTe₂'s bare levels, and so the dipole, are those of its partly filled plane, and may be far from a real surface's. So may the line-up, where the crystals hardly bond.", "The Fermi level has reached r²SCAN's own conduction band, whose carriers hold it back, so the barriers are less sure. The edges are read just behind the relaxed atoms.", "A negative barrier's size isn't reliable, since the edges were corrected after the charge had settled, and the k-mesh misses the band's extremum. It means that there is little or no barrier, and that the other is about the gap.", "The joined cell has rearranged, moving an atom of Hg in HgCdTe₂ by 3.5 Å, and another search could end elsewhere.", "The crystals have begun to react or mix, and the values include that. These atoms have lost at least half of their shortest bonds to their own crystal, and are bonded to the other: 1 Hg of HgCdTe₂ (from Te to Ti).", "Alone, the slab of HgCdTe₂ has rearranged, moving an atom of Hg by 1.5 Å. Its bare levels are that slab's, and the work is measured against it."]}, "run_times": ["structure search with the learned potential PET-MAD and D3 (124 atoms): 216 s on 16 vCPUs (AMD EPYC).", "r²SCAN+rVV10 potentials and edges of a bulk crystal in our DFT code (4 atoms): 4 s on 16 vCPUs (AMD EPYC).", "HSE06 band edges of a bulk crystal in our DFT code (4 atoms): 8 s on 16 vCPUs (AMD EPYC).", "r²SCAN+rVV10 relaxation of a slab in our DFT code, 3 runs (60 to 124 atoms): 42 to 339 s each on 16 vCPUs (AMD EPYC, Intel Xeon).", "r²SCAN+rVV10 single point of a slab in our DFT code, 3 runs (60 to 124 atoms): 57 to 397 s each on 16 vCPUs (AMD EPYC, Intel Xeon)."]}